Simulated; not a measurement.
{"formula": "YNiSn3", "space_group": "I4mm", "property": "orbital make-up of the electronic states", "method": {"name": "r²SCAN, with Löwdin's projections of the states", "program": "our DFT code", "known_error": "In our tests on 61 crystals, our DFT code and VASP agreed within 0.05 eV on a centre and 1 point on a share nine times in ten, but another choice of orbitals often changes a share by 10 to 60% of itself, and typically moves a centre by 0.1 eV, or by 0.3 for an early metal's d and 0.7 for a metal's p."}, "notes": ["Our DFT code projects the states on free atoms' orbitals, made orthogonal by Löwdin's method, and our own script averages over energy, so counts and shares are approximate.", "A shell's centre is the mean energy of the middle 80% of its filled states, over all its element's atoms, and its marks are the means around their 10% and 90% points. Its count includes its share of the bonds, so a formally empty shell has one too.", "Energies are from the Fermi level, and states are counted down to −12 eV, or −17 for Y 4d, Sn 5s and Sn 5p. A shell may have gaps between its marks, so its centre is a mean and needn't be a level. Weight in a distant band can pull a mark far out, and the centre too.", "Densities of states are of both spins, and are converged to about 5%, except beside narrow peaks and in dips. Those at the Fermi level are averaged over about 0.1 eV, so beside a steep edge they take in its tail.", "The rest of the states lies in shells that aren't named, such as most elements' outer s, or in no orbital, as between the atoms. Most metals' empty p shells aren't projected on, so their neighbours' counts and shares take in part of that weight.", "The d shell of Y is wide enough to take in part of the neighbours' states, so its weight in the filled states and at the Fermi level can be too high.", "These states are calculated without spin–orbit coupling, which would split Sn 5p."], "caution": "The crystal's structure or ground state is in some doubt; see the notes after the results.", "structure": {"cell": {"a": 4.723, "c": 10.465}, "sites": [["Y", "2a", 0, 0, 0], ["Ni", "2a", 0, 0, 0.3056], ["Sn", "2a", 0, 0, 0.5393], ["Sn", "4b", 0, 0.5, 0.2266]], "relaxed_in": "r²SCAN", "starting_structure": "a guess, made by putting other elements into a known structure and scaling its cell"}, "values": {"filled_shells": {"Y 4d": {"electrons_per_atom": 2.1, "centre_eV": -2.76, "lower_mark_eV": -7.7, "upper_mark_eV": -0.5}, "Ni 3d": {"electrons_per_atom": 9.0, "centre_eV": -2.56, "lower_mark_eV": -3.7, "upper_mark_eV": -1.5}, "Sn 5s": {"electrons_per_atom": 1.5, "centre_eV": -7.7, "lower_mark_eV": -10.6, "upper_mark_eV": -2.7}, "Sn 5p": {"electrons_per_atom": 2.7, "centre_eV": -3.59, "lower_mark_eV": -8.0, "upper_mark_eV": -1.0}}, "states_at_the_fermi_level_per_eV_per_atom": 0.39, "mean_states_per_eV_per_atom_in_ranges_from_the_fermi_level": {"−1.5 to 0 eV": 0.41, "−0.3 to 0 eV": 0.34, "0 to 0.3 eV": 0.5, "0 to 1.5 eV": 0.64}, "shares_at_the_fermi_level_percent": {"Sn 5p": 36, "Y 4d": 28, "Ni 3d": 17, "Sn 5s": 12, "the rest": 8}, "states_at_the_fermi_level_per_eV_per_atom_of_its_element": {"Y 4d": 0.54, "Ni 3d": 0.33, "Sn 5s": 0.078, "Sn 5p": 0.24}}, "ground_state": {"method": "r²SCAN", "program": "our DFT code", "energy_above_hull_meV_per_atom": 162, "magnetic_order": "none"}, "notes_on_the_results": {"notes": ["Within 1.5 eV of the Fermi level the density of states, per eV and atom and averaged over about 0.1 eV, is highest (0.86) at +0.65 eV. Within 1.5 eV of the Fermi level it is lowest (0.33) at −0.25 eV.", "The remaining notes are on the crystal's structure and ground state.", "The crystal's relaxation moved far from the starting structure.", "Another structure of this formula, one built by analogy with a form of YNiGe₃, in space group Cmmm, lies 148 meV per atom below the crystal."]}, "run_times": {"this_property": ["Our DFT code, r²SCAN single point with density of states (5 atoms, 8×8×8 k-mesh, 15×15×15 k-mesh for the density of states): 2.0 min on 4 vCPUs (Intel Xeon)."]}}